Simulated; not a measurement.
{"formula": "FrP3O8", "space_group": "P-3", "property": "elastic stiffness", "method": {"name": "r²SCAN, from the stresses under strains of about 1% with the atoms relaxed, at 0 K", "program": "dft", "known_error": "In our tests of r²SCAN on semiconductors and insulators without moments, the bulk modulus was typically 6% from the measured one (167 crystals), and the shear modulus 4%, mostly too high (57)."}, "notes": ["The constants are the independent ones, in Voigt's notation, with x along a and y in the plane of a and b.", "The first three moduli are a polycrystal's, as Hill's means of Reuss's and Voigt's bounds, and they give the sound speeds and the Debye temperature. The hydrostatic bulk modulus is a single crystal's, in the limit of zero pressure. The minimum conductivity is Cahill's estimate of what vibrations alone would carry in the same solid fully disordered, at high temperature, and isn't the crystal's.", "An elastically stable crystal can still have unstable vibrations.", "The values leave out spin–orbit coupling.", "The remaining notes are on the crystal's structure and ground state.", "Nearly all the compounds of Fr from which the hull is built are copies of like elements' compounds, so a missing competing phase is likelier than usual.", "The gap in r²SCAN is typically 20 to 30% too narrow, by our tests."], "values": {"bulk_modulus_GPa": 51.9, "shear_modulus_GPa": 41.4, "young_modulus_GPa": 98.1, "poisson_ratio": 0.19, "elastically_stable": true, "elastic_constants_GPa": {"C11": 151, "C12": 13.0, "C13": 25.9, "C33": 64.7, "C44": 29.6, "C14": -6.6, "C15": 3.0}, "density_g_per_cm3": 4.32, "hydrostatic_bulk_modulus_GPa": 48.8, "bulk_modulus_bounds_GPa": [48.8, 55.1], "shear_modulus_bounds_GPa": [37.1, 45.7], "universal_anisotropy_index": 1.3, "bulk_over_shear_modulus": 1.26, "young_moduli_along_x_y_z_GPa": [138, 138, 56.5], "linear_compressibilities_along_x_y_z_per_TPa": [4.2, 4.2, 12.1], "longitudinal_sound_speed_km_per_s": 4.98, "transverse_sound_speed_km_per_s": 3.09, "mean_sound_speed_km_per_s": 3.41, "debye_temperature_K": 419, "minimum_lattice_thermal_conductivity_W_per_m_K": 1.1}, "structure": {"cell": {"a": 4.558, "c": 9.474}, "sites": [["Fr", "1a", 0, 0, 0], ["P", "1b", 0, 0, 0.5], ["P", "2d", "1/3", "2/3", 0.3364], ["O", "2d", "1/3", "2/3", 0.1803], ["O", "6g", 0.0479, 0.3218, 0.3954]], "relaxed_in": "r²SCAN", "starting_structure": "a guess, made by putting other elements into another crystal's structure, with its cell estimated from like compounds, by learned potentials and a fit to DFT's volumes"}, "ground_state": {"method": "r²SCAN", "program": "dft", "energy_above_hull_meV_per_atom": 5, "magnetic_order": "none"}, "run_times": {"this_property": ["r²SCAN relaxation in a fixed cell for the elastic constants, 5 runs (12 atoms, 147 k-points): from 14 s (3 steps) to 39 s (5 steps) on 16 vCPUs, summing to 2.4 min."]}}